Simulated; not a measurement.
{"formula": "Fr2AlF6", "space_group": "Fm-3m", "property": "orbital make-up of the electronic states", "method": {"name": "r²SCAN, with Löwdin's projections of the states", "program": "our DFT code", "known_error": "In our tests on 61 crystals, our DFT code and VASP agreed within 0.05 eV on a centre and 1 point on a share nine times in ten, but another choice of orbitals often changes a share by 10 to 60% of itself, and typically moves a centre by 0.1 eV, or by 0.3 for an early metal's d and 0.7 for a metal's p."}, "notes": ["Our DFT code projects the states on free atoms' orbitals, made orthogonal by Löwdin's method, and our own script averages over energy, so counts and shares are approximate.", "A shell's centre is the mean energy of the middle 80% of its filled states, over all its element's atoms, and its marks are the means around their 10% and 90% points. Its count includes its share of the bonds, so a formally empty shell has one too.", "What a shell has below the lowest energy that is counted, as in the 2s bands of N, O and F, is left out, so its count can be short.", "Energies are from the valence-band top, and states are counted down to −12 eV. A shell may have gaps between its marks, so its centre is a mean and needn't be a level. Weight in a distant band can pull a mark far out, and the centre too.", "The shares of the highest filled and the lowest empty state are means over any states that are degenerate with them. Those within 0.3 eV can differ, since a flatter band nearby can outweigh that state.", "The rest of the states lies in shells that aren't named, such as most elements' outer s, or in no orbital, as between the atoms. Most metals' empty p shells aren't projected on, so their neighbours' counts and shares take in part of that weight.", "The values leave out spin–orbit coupling.", "The remaining notes are on the crystal's structure and ground state.", "Nearly all the compounds of Fr from which the hull is built are copies of like elements' compounds, so a missing competing phase is likelier than usual.", "By the formula's charges, its anions' p bands have holes, which r²SCAN tends to spread too far. A real crystal would probably trap those, on single anions or between two, and so have a wider gap.", "With spin–orbit coupling a gap in r²SCAN is usually too narrow, so it needn't be nearer the real one than the gap without.", "r²SCAN can choose the wrong magnetic order, or give one to a crystal that really has none."], "caution": "The crystal's structure or ground state is in some doubt; see the notes after the results.", "structure": {"cell": {"a": 9.153}, "sites": [["Fr", "8c", 0.25, 0.25, 0.25], ["Al", "4a", 0, 0, 0], ["F", "24e", 0.1965, 0, 0]], "relaxed_in": "r²SCAN", "starting_structure": "a guess, made by putting other elements into another crystal's structure, with its cell estimated from like compounds, by learned potentials and a fit to DFT's volumes"}, "values": {"filled_shells": {"Al 3p": {"electrons_per_atom": 0.5, "centre_eV": -2.87, "lower_mark_eV": -3.5, "upper_mark_eV": -2.1}, "F 2p": {"electrons_per_atom": 5.6, "centre_eV": -1.36, "lower_mark_eV": -3.2, "upper_mark_eV": -0.3}}, "shares_within_0.3_eV_of_the_valence_band_top_percent": {"F 2p": 95, "the rest": 5}, "shares_within_0.3_eV_of_the_conduction_band_bottom_percent": {"F 2p": 98, "the rest": 2}, "shares_of_the_highest_filled_state_percent": {"F 2p": 98, "the rest": 2}, "shares_of_the_lowest_empty_state_percent": {"F 2p": 100}}, "ground_state": {"method": "r²SCAN", "program": "our DFT code", "energy_above_hull_meV_per_atom": 40, "magnetic_order": "antiferromagnetic"}, "notes_on_the_results": {"notes": ["The remaining notes are on the crystal's structure and ground state.", "In its magnetic order, a distortion strains the crystal by up to 0.2%, which is averaged out in the structure that is given."]}, "run_times": {"this_property": ["Our DFT code, r²SCAN single point with density of states (18 atoms, 6×6×6 k-mesh, 10×10×10 k-mesh for the density of states, spin-polarised): 64 s on 16 vCPUs (Intel Xeon)."]}}